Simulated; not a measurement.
{"formula": "ZrAl2B28", "space_group": "P1", "property": "orbital make-up of the electronic states", "method": {"name": "r²SCAN, with Löwdin's projections of the states", "program": "our DFT code", "known_error": "In our tests on 61 crystals, our DFT code and VASP agreed within 0.05 eV on a centre and 1 point on a share nine times in ten, but another choice of orbitals often changes a share by 10 to 60% of itself, and typically moves a centre by 0.1 eV, or by 0.3 for an early metal's d and 0.7 for a metal's p."}, "notes": ["Our DFT code projects the states on free atoms' orbitals, made orthogonal by Löwdin's method, and our own script averages over energy, so counts and shares are approximate.", "A shell's centre is the mean energy of the middle 80% of its filled states, over all its element's atoms, and its marks are the means around their 10% and 90% points. Its count includes its share of the bonds, so a formally empty shell has one too.", "Energies are from the valence-band top, and states are counted down to −17 eV. A shell may have gaps between its marks, so its centre is a mean and needn't be a level. Weight in a distant band can pull a mark far out, and the centre too.", "The shares of the highest filled and the lowest empty state are means over any states that are degenerate with them. Those within 0.3 eV can differ, since a flatter band nearby can outweigh that state.", "The rest of the states lies in shells that aren't named, such as most elements' outer s, or in no orbital, as between the atoms. Most metals' empty p shells aren't projected on, so their neighbours' counts and shares take in part of that weight.", "The remaining notes are on the crystal's structure and ground state.", "In an intermetallic compound, boride, carbide or silicide of a transition metal, the gap in r²SCAN can be too wide as well as too narrow."], "caution": "The crystal's structure or ground state is in some doubt; see the notes after the results.", "values": {"filled_shells": {"Zr 4d": {"electrons_per_atom": 2.8, "centre_eV": -3.65, "lower_mark_eV": -9.2, "upper_mark_eV": -0.2}, "Al 3p": {"electrons_per_atom": 1.3, "centre_eV": -8.39, "lower_mark_eV": -14.0, "upper_mark_eV": -2.9}, "B 2p": {"electrons_per_atom": 2.4, "centre_eV": -5.89, "lower_mark_eV": -12.1, "upper_mark_eV": -2.2}}, "shares_within_0.3_eV_of_the_valence_band_top_percent": {"Zr 4d": 52, "B 2p": 35, "Al 3p": 2, "the rest": 11}, "shares_within_0.3_eV_of_the_conduction_band_bottom_percent": {"B 2p": 45, "Zr 4d": 35, "Al 3p": 4, "the rest": 16}, "shares_of_the_highest_filled_state_percent": {"B 2p": 40, "Zr 4d": 40, "Al 3p": 4, "the rest": 16}, "shares_of_the_lowest_empty_state_percent": {"B 2p": 44, "Zr 4d": 35, "Al 3p": 5, "the rest": 16}}, "structure": {"cell": {"a": 7.171, "b": 7.207, "c": 10.963, "alpha": 101.21, "beta": 103.1, "gamma": 111.62}, "sites": [["Zr", "1a", 0.0808, -0.0069, 0.0846], ["Zr", "1a", 0.1463, 0.8102, 0.3342], ["Al", "1a", 0.0896, 0.4244, 0.6654], ["Al", "1a", 0.3144, 0.3942, 0.9145], ["Al", "1a", 0.5858, 0.4024, 0.1809], ["Al", "1a", 0.5705, 0.0499, 0.53], ["B", "1a", 0.0376, 0.3658, 0.0088], ["B", "1a", 0.0417, 0.6223, 0.0331], ["B", "1a", 0.0412, 0.4832, 0.8796], ["B", "1a", 0.1068, 0.3174, 0.465], ["B", "1a", 0.1168, 0.1773, 0.3165], ["B", "1a", 0.1197, 0.44, 0.3414], ["B", "1a", 0.1903, 0.7659, 0.5927], ["B", "1a", 0.1913, 0.0069, 0.569], ["B", "1a", 0.1984, 0.7802, 0.7609], ["B", "1a", 0.2027, 0.1592, 0.7178], ["B", "1a", 0.206, 0.0261, 0.8385], ["B", "1a", 0.2732, 0.1816, 0.4752], ["B", "1a", 0.2742, 0.5988, 0.5081], ["B", "1a", 0.277, 0.3715, 0.0976], ["B", "1a", 0.2864, 0.6344, 0.8489], ["B", "1a", 0.289, 0.3653, 0.261], ["B", "1a", 0.3088, 0.7981, 0.1265], ["B", "1a", 0.3528, 0.0046, 0.7244], ["B", "1a", 0.3701, 0.4371, 0.589], ["B", "1a", 0.3743, 0.1757, 0.0003], ["B", "1a", 0.383, 0.2052, 0.3432], ["B", "1a", 0.3858, 0.6234, 0.3765], ["B", "1a", 0.386, 0.4357, 0.7493], ["B", "1a", 0.4542, 0.7773, 0.0071], ["B", "1a", 0.4554, 0.6442, 0.1292], ["B", "1a", 0.461, 0.0253, 0.0897], ["B", "1a", 0.4683, 0.0375, 0.259], ["B", "1a", 0.4692, 0.7966, 0.2839], ["B", "1a", 0.5421, 0.3744, 0.511], ["B", "1a", 0.5406, 0.6285, 0.5357], ["B", "1a", 0.5513, 0.4893, 0.3838], ["B", "1a", 0.6152, 0.1751, 0.8153], ["B", "1a", 0.6176, 0.3189, 0.9697], ["B", "1a", 0.6203, 0.4381, 0.8404], ["B", "1a", 0.6965, 0.0072, 0.0654], ["B", "1a", 0.6963, 0.7705, 0.0909], ["B", "1a", 0.7027, 0.7789, 0.2612], ["B", "1a", 0.7109, 0.1659, 0.2222], ["B", "1a", 0.7154, 0.0312, 0.3404], ["B", "1a", 0.7774, 0.1769, 0.9745], ["B", "1a", 0.7747, 0.3733, 0.5987], ["B", "1a", 0.7801, 0.6008, 0.0076], ["B", "1a", 0.7862, 0.3628, 0.7599], ["B", "1a", 0.7902, 0.6291, 0.3518], ["B", "1a", 0.7999, 0.8, 0.6281], ["B", "1a", 0.85, 0.0059, 0.224], ["B", "1a", 0.8727, 0.4403, 0.0919], ["B", "1a", 0.8721, 0.1762, 0.5005], ["B", "1a", 0.8787, 0.2025, 0.8418], ["B", "1a", 0.8841, 0.628, 0.8765], ["B", "1a", 0.8859, 0.4363, 0.2552], ["B", "1a", 0.9446, 0.644, 0.6309], ["B", "1a", 0.9472, 0.7788, 0.5126], ["B", "1a", 0.953, 0.0262, 0.5925], ["B", "1a", 0.9599, 0.0359, 0.759], ["B", "1a", 0.9616, 0.8015, 0.7865]], "relaxed_in": "r²SCAN", "starting_structure": "a guess, made by putting other elements into another crystal's structure, and relaxing or resizing it with learned potentials"}, "ground_state": {"method": "r²SCAN", "program": "our DFT code", "energy_above_hull_meV_per_atom": 3, "magnetic_order": "none"}, "notes_on_the_results": {"notes": ["The remaining notes are on the crystal's structure and ground state.", "The crystal's relaxation moved far from the starting structure."]}, "run_times": {"this_property": ["Our DFT code, r²SCAN single point with density of states (62 atoms, 75 k-points, 486-point k-mesh for the density of states): 6.5 min on 16 vCPUs (AMD EPYC)."]}}